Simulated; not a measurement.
{"title": "Diffusion of Au through Ta₂N, as an interstitial", "series": ["Au in conducting nitrides, between the sites", "Guests in Ta₂N, between the sites"], "method": "Plane-wave PAW DFT in our DFT code, in a neutral periodic cell of the ideal crystal, of fixed size, at 0 K, with no zero-point energy or spin–orbit coupling. The learned potential PET-OMat-S 1.0 proposed starting structures, and gives none of the values. r²SCAN relaxed them with quicker settings: a 2×2×2 k-mesh, a smearing of 0.2 eV, coarser grids, larger cores for a host's late metals, and plane waves that fade out around 390 eV. r²SCAN's energies are single points at those structures, on a 6×6×6 mesh (interpolated from a coarser one) with that cutoff at 510 eV and a search for lower electronic and magnetic states, and are extrapolated from a smearing of 0.1 eV to none. PBEsol, RPBE and optB86b-vdW gave single points on the coarse mesh, with spin only where r²SCAN has moments and with those structures stretched to each one's own lattice, and take r²SCAN's correction for the mesh. Tantalum has 13 valence electrons.", "search": "The potential found 28 forms and tried 111 paths between them. r²SCAN then made 25 relaxations, screened the saddles that could matter by single points, and made 13 climbing-image elastic bands, from bent starts. No saddle's vibrations were calculated. The search lets the guest push out a host atom that stays near, but adds no other defect to the ideal crystal. This is diffusion through the perfect lattice, while in a real film grain boundaries are often much faster.", "definitions": "The migration barrier is the highest saddle of the lowest path found on which the guest can travel without end, over the defect's lowest form. The highest saddle over the guest's own element is the solution energy plus the barrier. The guest comes from face-centred cubic Au. A relaxation volume is by how much the defect would swell the crystal at a fixed shape (which the bulk modulus also assumes), and directions are on the conventional cell's three axes.", "known_errors": "Interstitials' barriers in compounds haven't been checked against measurements. In tests, a final mesh 1.6 times as dense moved 9 barriers by 0.01 eV on average (0.4% of their size, and 0.03 eV at most), and 21 vacancies' formation energies by 0.03 eV on average (1.4% of their size, and 0.13 eV at most). Cells of twice the size moved 14 barriers by 0.09 eV on average (3.0% of their size, and 0.39 eV at most), and 12 vacancies' formation energies by 0.07 eV on average (2.3% of their size, and 0.29 eV at most). VASP in our DFT code's place moved 7 barriers by 0.01 eV on average (0.3% of their size, and 0.02 eV at most), and 4 vacancies' formation energies by 0.01 eV on average (0.3% of their size, and 0.02 eV at most). The search can miss a lower path or form. Of 53 routes that a test searched again, twice as hard and with other potentials, 4 ended with a saddle or a resting form over 0.1 eV lower, and 2 with one that much higher, by up to 23% of the barrier. ", "host": {"name": "Ta₂N", "structure": "ε-Fe₂N type, a hexagonal metal with half its octahedral holes filled", "space_group": "P-31m (162)", "r²SCAN lattice constants, Å": [5.29, 5.29, 4.931], "r²SCAN bulk modulus, GPa": 298, "supercell": "108 sites, at least 11.67 Å from their images", "formation energy, eV per atom": {"r²SCAN": -1.03, "PBEsol": -1.06, "RPBE": -0.78, "optB86b-vdW": -1.03}, "r²SCAN mean Bader charges, e": {"Ta": 0.93, "N": -1.86}, "r²SCAN chemical potentials, in eV from the pure elements'": {"Ta-rich": {"Ta": 0.0, "N": -3.09}, "N-rich": {"Ta": -1.54, "N": 0.0}}}, "values": {"migration barrier, eV": {"r²SCAN": 1.55, "PBEsol": 1.46, "RPBE": 1.43, "optB86b-vdW": 1.39}, "solution energy, eV": {"r²SCAN": 7.32, "PBEsol": 7.26, "RPBE": 7.11, "optB86b-vdW": 7.08}, "highest saddle over the guest's own element, eV": {"r²SCAN": 8.87, "PBEsol": 8.73, "RPBE": 8.54, "optB86b-vdW": 8.47}, "directions": "That barrier is for travel within the (0 0 1) plane or any equivalent.", "migration barrier in all three dimensions, eV": {"r²SCAN": 2.61, "PBEsol": 2.69, "RPBE": 2.36, "optB86b-vdW": 2.58}, "agreement": "r²SCAN, PBEsol, RPBE and optB86b-vdW put the migration barrier from 1.39 to 1.55 eV, a spread of 10% of r²SCAN's value."}, "rates": {"about": "Each is log₁₀ of a rate in s⁻¹, as ν exp(−E/kT) with that functional's energy. ν is 3.1 THz, the frequency in a sine-shaped well of the limiting hop's r²SCAN height, length and mass. That leaves out the entropy and the number of equivalent hops, which can add two or more decades, and an error of 0.1 eV is 0.75 decades at 400 °C.", "one interstitial's passages over the highest saddle": {"100 °C": {"r²SCAN": -8.4, "PBEsol": -7.3, "RPBE": -6.8, "optB86b-vdW": -6.3}, "400 °C": {"r²SCAN": 0.9, "PBEsol": 1.5, "RPBE": 1.8, "optB86b-vdW": 2.1}, "800 °C": {"r²SCAN": 5.2, "PBEsol": 5.6, "RPBE": 5.8, "optB86b-vdW": 6.0}}}, "the lowest form, in r²SCAN": {"form": "The guest lies off the sites, 0.79 Å from the nearest. Empty or shared sites: N (0.8 Å from the guest), Ta (1.5 Å from the guest). An atom of Ta (2.4 Å from the guest) lies off the sites, 2.14 Å from an atom of N. An atom of N (2.9 Å from the guest) lies off the sites, 2.14 Å from an atom of Ta.", "guest's nearest atoms' distances, Å": {"Ta": [2.36, 2.43, 2.5, 2.61, 2.65, 2.87, 2.97], "N": [2.93, 2.94, 3.02]}, "guest's Bader charge, e": -1.56, "guest's Bader volume, Å³": 20.0, "guest's moment, μB": 0.0, "relaxation volume, Å³": 23.3, "atoms around the guest (x y z from it, Å)": "Ta -1.84 0.81 1.24; Ta 1.82 -1.45 0.70; Ta -0.20 -1.55 -1.96; Ta -0.40 1.95 -1.69; Ta 1.58 1.94 0.88; Ta 2.32 0.36 -1.65; N 0.56 0.34 -2.85; N 0.61 -2.84 -0.46; Ta -1.19 -2.62 0.75; N -2.20 2.01 -0.50; N -2.14 -1.14 2.05; Ta -0.31 -1.14 3.16; Ta -2.96 0.36 -1.71"}, "the highest saddle, in r²SCAN": {"on a hop in which": "the guest moves 1.49 Å", "guest's nearest atoms' distances, Å": {"Ta": [2.34, 2.34, 2.68, 2.68, 2.68, 2.68], "N": [2.75, 2.75, 2.97, 2.97, 2.97, 2.97]}, "guest's Bader charge, e": -1.11, "guest's Bader volume, Å³": 17.9, "guest's moment, μB": 0.0, "relaxation volume, Å³": 21.0, "atoms around the guest (x y z from it, Å)": "Ta -0.74 1.28 -1.82; Ta 0.74 -1.28 1.82; Ta -0.40 -2.33 -1.25; Ta 2.22 -0.82 -1.25; Ta -2.22 0.82 1.25; Ta 0.40 2.33 1.25; N 1.38 -2.38 -0.01; N -1.38 2.38 0.01; N -1.35 -0.71 -2.55; N -1.29 -0.81 2.55; N 1.29 0.81 -2.55; N 1.35 0.71 2.55; Ta 3.05 0.75 1.25; Ta -2.17 -2.27 1.25; Ta 2.17 2.27 -1.25; Ta -3.05 -0.75 -1.25"}, "path": {"about": "Energies here are r²SCAN's with the quicker settings, over form A, which is the lowest with the final ones. These hops can be repeated without end, and each round advances the guest by 2.65 Å along [0 1 0] on average.", "forms": {"A": {"energy, eV": 0.0, "form": "The guest lies off the sites, 0.79 Å from the nearest. Empty or shared sites: N (0.8 Å from the guest), Ta (1.5 Å from the guest). An atom of Ta (2.4 Å from the guest) lies off the sites, 2.14 Å from an atom of N. An atom of N (2.9 Å from the guest) lies off the sites, 2.14 Å from an atom of Ta."}, "B": {"energy, eV": 0.72, "form": "The guest lies off the sites, 1.68 Å from the nearest. Empty or shared sites: Ta (1.7 Å from the guest), Ta (1.7 Å from the guest). An atom of Ta (2.4 Å from the guest) lies off the sites, 2.11 Å from an atom of N. An atom of Ta (2.4 Å from the guest) lies off the sites, 2.11 Å from an atom of N."}}, "hops": [{"from": "B", "to": "B", "in which": "the guest moves 1.49 Å", "top, eV": 1.58}, {"from": "B", "to": "B", "in which": "the guest moves 1.35 Å", "top, eV": 1.12}]}, "run_times": ["r²SCAN relaxation of the perfect supercell, in our DFT code (108 atoms): 62 s on 16 vCPUs (AMD EPYC).", "r²SCAN single points at the full cutoff, on the fine mesh with a search for lower electronic states, and on the coarse mesh, in our DFT code, 6 runs (108 to 109 atoms): 356 to 949 s each on 32 vCPUs (AMD EPYC, AMD EPYC 9755, Intel Xeon).", "single points in PBEsol, RPBE, optB86b-vdW, in our DFT code, 2 runs (108 to 109 atoms): 112 to 1,084 s each on 8 vCPUs (AMD EPYC, Intel Xeon).", "relaxations of a reference crystal or molecule in each functional, in our DFT code, 8 runs (1 to 9 atoms): 5 to 60 s each on 8 vCPUs (AMD EPYC, Intel Xeon).", "a search for forms and paths with the learned potential PET-OMat-S 1.0, which only proposes structures (109 atoms): 937 s on 8 vCPUs (Intel Xeon).", "a stretch of the search for the lowest path, which is many r²SCAN relaxations and elastic bands, in our DFT code, 3 runs (109 atoms): 889 to 2,927 s each on 16 vCPUs (AMD EPYC, Intel Xeon)."]}